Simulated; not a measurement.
{"material": "Pnma MoO₃(100) on Fm-3m Cs₂TeBr₆(100)", "family": "junctions of semiconductors and insulators", "design": {"substrate": "Cs2TeBr6", "film": "MoO3", "fit": 1}, "method": "One abrupt interface between two stoichiometric slabs in vacuum, at 0 K, with the film strained to the substrate. Indices are on the axes of each space group's standard setting. Each crystal was relaxed beforehand in r²SCAN+rVV10 in VASP. The learned potential PET-MAD ranked its faces and endings, and with D3 chose the arrangement, and but for magnetic metals and some other magnets set the film's thinning and inner displacements and each slab's far face, which DFT holds as they are. r²SCAN+rVV10 in our DFT code (PAW, 480 eV, dipole correction) relaxed up to 6 Å on each side of the interface, and the same atoms of each slab alone, for up to three pairs of endings. The values are those of the pair with the highest work of separation less the cost of its two cuts, which is the potential's less what the bare slabs gain in DFT. Band edges are those of the unstrained bulk crystals in HSE06, plus any spin–orbit shift from r²SCAN in VASP, lined up by the atoms' potentials in each slab's middle, and followed to the interface along any field there.", "check_against_measurements": {"summary": "The valence offsets were compared with published measurements on 103 pairs, whatever face was measured, and the conduction offsets on 40, many of them derived from measured gaps. They were 0.91 and 0.93 eV off (root mean square). Half of the valence offsets were within 0.38 eV, but 19 missed by over 1 eV, and the worst by 3.9 eV. Sorted afterwards, those with a face that is said to be made neutral by a partly filled plane, or with a warning of a field, did no better than predicting no change, and those with a gap of over 6 eV were about 1.2 eV off. The work and the dipole are unchecked. About a fifth of the library was added after this comparison: most of its magnets, ordered alloys and semimetals, every crystal of over 24 atoms, and those with Pr, Nd or a noble gas.", "properties": {"valence offset": {"bar": "missed, with a mean error in a change of 0.92 eV, against a bar of 0.35 and 1.76 for predicting no change", "least_change_taken_as_resolved": "0.95 eV"}, "conduction offset": {"bar": "missed, with a mean error in a change of 0.70 eV, against a bar of 0.35 and 1.42 for predicting no change", "least_change_taken_as_resolved": "0.95 eV"}}}, "known_limit": "Our DFT code often warns that a k-mesh, which is shifted off Γ, lacks the crystal's symmetry. For 107 bulk crystals with that warning, the HSE06 gaps were within 0.1 eV of VASP's. Its effect on the slabs is untested.", "warnings": ["Nothing tests how far the two crystals would react in time, or whether this interface could be grown. Other faces, endings or oxygen contents can give very different values."], "caution": "Some of these results are doubtful; see the notes after them.", "substrate": {"formula": "Cs2TeBr6", "space_group": "Fm-3m", "lattice_lengths_A": [10.878, 10.878, 10.878], "face": "(100)", "cells_in_the_ending": 1, "outer_planes_before_relaxing": "CsBr, TeBr₄ at 2.7 Å (the cut goes through a plane of Cs₂Br₂, and leaves it partly filled, with CsBr)", "on_the_relaxed_bare_face": "each element's outermost atom lies at a depth of 0.0 Å for Br, 0.4 Å for Cs and 2.7 Å for Te", "hse06_gap_eV": 2.44, "r2scan_rvv10_gap_without_spin_orbit_coupling_eV": 2.11, "spin_orbit_coupling_included": true, "bare_ionisation_energy_eV": 5.44, "bare_electron_affinity_eV": 3.01}, "film": {"formula": "MoO3", "space_group": "Pnma", "lattice_lengths_A": [13.616, 3.687, 3.901], "face": "(100)", "cells_in_the_ending": 1, "outer_planes_before_relaxing": "O, MoO at 1.8 Å, O at 2.2 Å", "on_the_relaxed_bare_face": "each element's outermost atom lies at a depth of 0.0 Å for O and 1.7 Å for Mo", "note": "The lattice lengths are the unstrained crystal's, and the bare levels the strained film's.", "hse06_gap_eV": 3.2, "r2scan_rvv10_gap_without_spin_orbit_coupling_eV": 2.25, "spin_orbit_coupling_included": true, "bare_ionisation_energy_eV": 9.5, "bare_electron_affinity_eV": 6.3}, "fit": "4 cells of MoO₃(100) on 1 of Cs₂TeBr₆(100), with [010] along [011], in 59.2 Å² and 132 atoms; the film is strained by +4.3% and −1.4% in the plane and −2.0% along its normal", "values": {"valence_offset_eV": -2.46, "conduction_offset_eV": -1.7, "work_of_separation_J_per_m2": 0.2, "shortest_distance_across_A": 3.33, "interface_dipole_eV": 1.59, "alignment": "staggered (type II), with the lower conduction edge in MoO₃ and the higher valence edge in Cs₂TeBr₆"}, "standard_errors": {}, "definitions": {"valence_offset_eV": "The film's valence edge less the substrate's.", "conduction_offset_eV": "The film's conduction edge less the substrate's.", "work_of_separation_J_per_m2": "The energy to part the interface into two relaxed slabs, with the film still strained.", "shortest_distance_across_A": "The shortest distance between an atom of the substrate and one of the film.", "interface_dipole_eV": "How far joining raises the film's levels against the substrate's, from where a common vacuum level puts them."}, "search": ["the learned potential PET-MAD, with D3's dispersion, relaxed 32 placings, and has a work of separation of 0.31 J/m² for this one", "Cs₂TeBr₆ ends, before relaxing and in one cell of its face, in CsBr, TeBr₄ at 2.7 Å (the cut goes through a plane of Cs₂Br₂, and leaves it partly filled, with CsBr)", "MoO₃ ends, before relaxing and in one cell of its face, in O, MoO at 1.8 Å, O at 2.2 Å"], "other_endings": [], "bonding": "shortest distance across 3.33 Å (O–Cs, the film's atom first); contacts within 1.17 times their covalent radii and 0.7 Å of both atoms' shortest: O–Cs 6.8 per nm² at 3.33–3.40 Å", "structure": {"cell_A": [[7.692, 0.0, 0.0], [0.0, 7.692, 0.0], [0.0, 0.0, 57.6]], "symbols": "Cs Br Te Br Br Br Br Br Cs Cs Br Te Br Br Br Br Br Cs Cs Br Te Br Br Br Br Br Cs Cs Br Te Br Br Br Br Br Cs O Mo O O O O Mo O O Mo O O O O Mo O O Mo O O O O Mo O O Mo O O O O Mo O O Mo O O O O Mo O O Mo O O O O Mo O O Mo O O O O Mo O O Mo O O O O Mo O O Mo O O O O Mo O O Mo O O O O Mo O O Mo O O O O Mo O O Mo O O O O Mo O", "substrate_atoms": 36, "positions_from_the_learned_potential_A": [[3.85, 0.0, 7.56], [3.85, 3.85, 7.12], [3.85, 3.85, 9.87], [1.93, 5.76, 9.93], [5.76, 1.92, 9.92], [1.93, 1.93, 9.93], [5.77, 5.76, 9.92], [3.86, 3.85, 12.57], [0.01, 3.84, 12.63], [3.85, 7.69, 12.68], [0.0, 7.69, 12.66], [0.0, 0.0, 15.38], [5.77, 1.92, 15.38], [1.92, 5.77, 15.38], [5.77, 5.77, 15.38], [1.92, 1.92, 15.38], [0.0, 0.0, 18.09], [3.85, 0.0, 18.1], [0.0, 3.85, 18.1], [3.85, 3.85, 18.1], [3.85, 3.85, 20.82], [1.93, 5.77, 20.82], [5.77, 1.93, 20.82], [1.93, 1.93, 20.82], [5.77, 5.77, 20.82], [3.85, 3.84, 23.5], [7.69, 3.82, 23.65], [3.85, 7.68, 23.72], [7.68, 7.68, 23.53], [7.69, 7.67, 26.33], [5.78, 1.91, 26.28], [1.9, 5.74, 26.26], [5.78, 5.75, 26.28], [1.9, 1.91, 26.26], [0.01, 7.67, 28.94], [0.01, 3.78, 28.97], [3.88, 5.85, 50.48], [3.86, 6.0, 48.82], [3.92, 0.05, 48.59], [1.99, 5.78, 48.35], [3.9, 1.9, 46.49], [1.98, 7.64, 46.27], [2.01, 1.69, 46.03], [2.0, 1.83, 44.37], [3.92, 7.6, 43.81], [3.93, 7.46, 42.14], [3.86, 1.88, 41.9], [1.97, 7.69, 41.67], [3.91, 0.04, 39.83], [2.02, 5.84, 39.59], [1.91, 0.26, 39.36], [1.93, 0.12, 37.69], [3.85, 5.89, 37.14], [3.9, 6.03, 35.49], [3.83, 0.07, 35.22], [1.93, 5.82, 34.97], [3.81, 1.92, 33.12], [1.9, 7.65, 32.81], [1.78, 1.71, 32.69], [1.79, 1.98, 31.03], [3.88, 2.0, 50.48], [3.86, 2.15, 48.82], [3.92, 3.9, 48.59], [1.99, 1.93, 48.35], [3.9, 5.75, 46.49], [1.98, 3.79, 46.27], [2.01, 5.53, 46.03], [2.0, 5.68, 44.37], [3.92, 3.76, 43.81], [3.93, 3.62, 42.14], [3.86, 5.72, 41.9], [1.97, 3.84, 41.67], [3.91, 3.88, 39.83], [2.02, 2.0, 39.59], [1.91, 4.11, 39.36], [1.93, 3.97, 37.69], [3.85, 2.04, 37.14], [3.79, 2.17, 35.48], [3.83, 3.91, 35.21], [1.9, 1.95, 34.98], [3.85, 5.76, 32.96], [1.91, 3.82, 32.95], [2.03, 5.54, 32.63], [1.84, 5.6, 30.96], [0.04, 5.85, 50.48], [0.02, 6.0, 48.82], [0.07, 0.05, 48.59], [5.83, 5.78, 48.35], [0.06, 1.9, 46.49], [5.82, 7.64, 46.27], [5.86, 1.69, 46.03], [5.85, 1.83, 44.37], [0.08, 7.6, 43.81], [0.09, 7.46, 42.14], [0.01, 1.88, 41.9], [5.81, 7.69, 41.67], [0.06, 0.04, 39.83], [5.87, 5.84, 39.59], [5.75, 0.26, 39.36], [5.77, 0.12, 37.69], [0.0, 5.89, 37.14], [0.06, 6.02, 35.47], [7.68, 0.07, 35.23], [5.75, 5.82, 34.99], [7.65, 1.91, 33.16], [5.74, 7.65, 32.8], [5.63, 1.71, 32.69], [5.75, 1.99, 31.04], [0.04, 2.0, 50.48], [0.02, 2.15, 48.82], [0.07, 3.9, 48.59], [5.83, 1.93, 48.35], [0.06, 5.75, 46.49], [5.82, 3.79, 46.27], [5.86, 5.53, 46.03], [5.85, 5.68, 44.37], [0.08, 3.76, 43.81], [0.09, 3.62, 42.14], [0.01, 5.72, 41.9], [5.81, 3.84, 41.67], [0.06, 3.88, 39.83], [5.87, 2.0, 39.59], [5.75, 4.11, 39.36], [5.77, 3.97, 37.69], [0.0, 2.04, 37.14], [7.64, 2.17, 35.48], [7.67, 3.92, 35.23], [5.74, 1.95, 34.97], [0.0, 5.78, 33.14], [5.77, 3.82, 32.96], [5.9, 5.54, 32.64], [5.96, 5.59, 30.96]], "relaxed_positions_A": [[3.85, 0.0, 7.56], [3.85, 3.85, 7.12], [3.85, 3.85, 9.87], [1.93, 5.76, 9.93], [5.76, 1.92, 9.92], [1.93, 1.93, 9.93], [5.77, 5.76, 9.92], [3.86, 3.85, 12.57], [0.01, 3.84, 12.63], [3.85, 7.69, 12.68], [0.0, 7.69, 12.66], [0.0, 0.0, 15.38], [5.77, 1.92, 15.38], [1.92, 5.77, 15.38], [5.77, 5.77, 15.38], [1.92, 1.92, 15.38], [0.0, 0.0, 18.09], [3.85, 0.0, 18.1], [0.0, 3.85, 18.1], [3.85, 3.85, 18.1], [3.85, 3.85, 20.82], [1.93, 5.77, 20.82], [5.77, 1.93, 20.82], [1.93, 1.93, 20.82], [5.77, 5.77, 20.82], [3.84, 3.84, 23.53], [7.69, 3.83, 23.58], [3.84, 7.68, 23.62], [7.69, 7.67, 23.59], [7.69, 7.67, 26.33], [5.77, 1.9, 26.27], [1.91, 5.74, 26.27], [5.78, 5.74, 26.27], [1.91, 1.9, 26.27], [-0.01, 7.66, 29.01], [-0.01, 3.81, 28.78], [3.87, 5.86, 50.33], [3.85, 6.01, 48.67], [3.91, 0.06, 48.44], [1.97, 5.79, 48.2], [3.89, 1.91, 46.34], [1.96, 7.65, 46.12], [2.0, 1.7, 45.88], [1.99, 1.84, 44.22], [3.91, 7.61, 43.66], [3.92, 7.47, 41.99], [3.85, 1.89, 41.76], [1.95, 7.7, 41.52], [3.89, 0.05, 39.68], [2.01, 5.85, 39.45], [1.9, 0.27, 39.21], [1.91, 0.13, 37.55], [3.84, 5.9, 36.99], [3.81, 6.06, 35.33], [3.84, 0.1, 35.1], [1.91, 5.84, 34.86], [3.85, 1.93, 33.02], [1.92, 7.66, 32.68], [1.96, 1.73, 32.56], [1.92, 2.01, 30.92], [3.87, 2.01, 50.33], [3.85, 2.16, 48.67], [3.91, 3.91, 48.44], [1.97, 1.94, 48.2], [3.89, 5.76, 46.34], [1.96, 3.8, 46.12], [2.0, 5.54, 45.88], [1.99, 5.69, 44.22], [3.91, 3.77, 43.66], [3.92, 3.62, 41.99], [3.85, 5.73, 41.76], [1.95, 3.85, 41.52], [3.89, 3.89, 39.68], [2.01, 2.01, 39.45], [1.9, 4.12, 39.21], [1.91, 3.97, 37.55], [3.84, 2.05, 36.99], [3.86, 2.21, 35.33], [3.84, 3.94, 35.1], [1.92, 1.96, 34.86], [3.83, 5.78, 33.0], [1.91, 3.83, 32.86], [1.87, 5.56, 32.55], [1.88, 5.58, 30.88], [0.02, 5.86, 50.33], [0.0, 6.01, 48.67], [0.06, 0.06, 48.44], [5.82, 5.79, 48.2], [0.04, 1.91, 46.34], [5.81, 7.65, 46.12], [5.85, 1.7, 45.88], [5.83, 1.84, 44.22], [0.06, 7.61, 43.66], [0.07, 7.47, 41.99], [0.0, 1.89, 41.76], [5.8, 7.7, 41.52], [0.05, 0.05, 39.68], [5.85, 5.85, 39.45], [5.74, 0.27, 39.21], [5.76, 0.13, 37.55], [-0.01, 5.9, 36.99], [-0.04, 6.05, 35.33], [7.68, 0.1, 35.09], [5.75, 5.84, 34.86], [7.69, 1.93, 33.03], [5.76, 7.67, 32.68], [5.8, 1.74, 32.57], [5.8, 2.01, 30.91], [0.02, 2.01, 50.33], [0.0, 2.16, 48.67], [0.06, 3.91, 48.44], [5.82, 1.94, 48.2], [0.04, 5.76, 46.34], [5.81, 3.8, 46.12], [5.85, 5.54, 45.88], [5.83, 5.69, 44.22], [0.06, 3.77, 43.66], [0.07, 3.62, 41.99], [0.0, 5.73, 41.76], [5.8, 3.85, 41.52], [0.05, 3.89, 39.68], [5.85, 2.01, 39.45], [5.74, 4.12, 39.21], [5.76, 3.97, 37.55], [-0.01, 2.05, 36.99], [7.7, 2.21, 35.33], [7.69, 3.94, 35.1], [5.77, 1.96, 34.86], [-0.02, 5.79, 33.01], [5.76, 3.83, 32.86], [5.72, 5.56, 32.55], [5.73, 5.59, 30.88]], "largest_force_eV_per_A": 0.151}, "notes_on_the_results": {"warnings": ["Cs₂TeBr₆'s bare levels, and so the dipole, are those of its partly filled plane, and may be far from a real surface's. So may the line-up, where the crystals hardly bond.", "The joined cell has next to no gap in r²SCAN, so the offsets depend on how the states there are filled."]}, "run_times": ["structure search with the learned potential PET-MAD and D3 (132 atoms): 345 s on 16 vCPUs (Intel Xeon).", "r²SCAN+rVV10 potentials and edges of a bulk crystal in our DFT code, 2 runs (9 to 16 atoms): 5 to 6 s each on 16 vCPUs (AMD EPYC).", "HSE06 band edges of a bulk crystal in our DFT code, 2 runs (9 to 16 atoms): 13 to 14 s each on 16 vCPUs (AMD EPYC, Intel Xeon).", "r²SCAN+rVV10 relaxation of a slab in our DFT code, 3 runs (36 to 132 atoms): 23 to 618 s each on 16 vCPUs (AMD EPYC, Intel Xeon).", "r²SCAN+rVV10 single point of a slab in our DFT code, 3 runs (36 to 132 atoms): 27 to 243 s each on 16 vCPUs (AMD EPYC)."]}